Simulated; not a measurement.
{"step": "SiH2F* → SiHF* + H*", "face": "Mo(321)", "method": "r²SCAN+rVV10 single points in two plane-wave PAW programs, our DFT code and VASP 6.6.1 (at 600 eV, mostly on its GW or hard potentials, with real-space projectors and from a rough start in RPBE), on a saddle and the minima on its two sides, as rev-vdW-DF2 made them from a learned potential's path. They share the slab of 66 atoms, the k-mesh and the smearing. Both values are without spin, so that they can be compared. rev-vdW-DF2 found no moment at the saddle, though r²SCAN may have a lower, magnetic state. The minima needn't be the lowest states of the reactants and products, and a star marks what is adsorbed. This tests the programs, and says nothing of the functional's own error.", "bonded": {"before": "Si to 6 Mo; H to 1 Mo (×2)", "top": "Si to 5 Mo; H to 1 Mo (×2)", "after": "Si to 6 Mo; H to 1 Mo; H to 2 Mo"}, "top_above_the_minimum_before_it_eV": {"our DFT code": 0.07, "VASP": 0.07, "difference": "0.000 eV, of values near zero"}, "top_above_the_minimum_after_it_eV": {"our DFT code": 0.451, "VASP": 0.454, "difference": "0.003 eV, 0.7% of their mean size"}, "run_times": ["r²SCAN+rVV10 single point on a slab in our DFT code, with a search for lower electronic states, 3 runs (70 atoms): 149 to 283 s each on 16 vCPUs (AMD EPYC, Intel Xeon)."]}